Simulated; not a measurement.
{"material": "I4₁md NbP(103) on Fd-3m C(100)", "family": "metals on semiconductors and insulators", "design": {"substrate": "C", "film": "NbP", "fit": 1}, "method": "One abrupt interface between two stoichiometric slabs in vacuum, at 0 K, with the film strained to the substrate. Indices are on the axes of each space group's standard setting. Each crystal was relaxed beforehand in r²SCAN+rVV10 in VASP. The learned potential PET-MAD ranked its faces and endings, and with D3 chose the arrangement, and but for magnetic metals and some other magnets set the film's thinning and inner displacements and each slab's far face, which DFT holds as they are. r²SCAN+rVV10 in our DFT code (PAW, 480 eV, dipole correction) relaxed up to 6 Å on each side of the interface, and the same atoms of each slab alone, for up to three pairs of endings. The values are those of the pair with the highest work of separation less the cost of its two cuts, which is the potential's less what the bare slabs gain in DFT. Band edges are those of the unstrained bulk crystals in HSE06, plus any spin–orbit shift from r²SCAN in VASP, lined up by the atoms' potentials in each slab's middle, and followed to the interface along any field there.", "check_against_measurements": {"summary": "The barriers were compared with published measurements on 249 pairs, whatever face was measured and with a pair's two barriers related by its measured gap, and were 0.45 eV off for electrons and 0.53 for holes (root mean square), with the largest misses on wide gaps. Their differences between two substrates under one metal beat predicting none, though for electrons only narrowly without the gaps of over 5 eV, but those between two metals on one substrate didn't: they were 0.44 eV off against 0.38, though 70% of those measured at 0.2 eV or more had the right sign. The works were compared with those of 62 pairs, mostly from liquid drops on ceramics or glass and then raised by 28% (the median by which the solid metals' calculated surface energies exceed their liquids' measured surface tensions), and were 0.76 J/m² too high on average, most of all on nitrides, SiC and diamond, and their differences were worse than predicting none (1.04 against 0.54 J/m²). The dipole is unchecked. Where two metals' barriers were calculated to differ by 0.65 eV or more, the measured difference was typically a third of that, so a ranking of metals is the calculation's, and may not hold in real contacts. The 25 electron barriers that were calculated at 0.6 eV or less, with 1.5 eV or more for holes, were 0.5 eV too low on average. About a fifth of the library was added after this comparison: most of its magnets, ordered alloys and semimetals, every crystal of over 24 atoms, and those with Pr, Nd or a noble gas. Eleven electron barriers with those metals, seven of them Cr's, were then 0.77 eV off, or 0.43 without Cr on BN, which was 2.2 eV too low. Three more were stopped unfinished.", "properties": {"electron barrier": {"bar": "missed, with an error in a change of substrate of 0.63 eV, against a bar of 0.40 and 1.31 for predicting no change", "least_change_taken_as_resolved": "0.65 eV"}, "hole barrier": {"bar": "missed, with an error in a change of substrate of 0.80 eV, against a bar of 0.40 and 1.71 for predicting no change", "least_change_taken_as_resolved": "0.8 eV"}}, "failed": {"a barrier's change between two metals on one substrate": "an error of 0.44 eV, against a bar of 0.40 and 0.38 for predicting no change", "work of separation": "an error in a change of 1.04 J/m², against a bar of 0.45 and 0.54 for predicting no change"}}, "known_limit": "Against measurements of liquid metals on crystals with a gap, this method's works of separation did worse than predicting no change. They are those of ideal, clean faces, and can be many times the measured ones, above all on diamond, SiC and nitrides. Our DFT code often warns that a k-mesh, which is shifted off Γ, lacks the crystal's symmetry. For 107 bulk crystals with that warning, the HSE06 gaps were within 0.1 eV of VASP's. Its effect on the slabs is untested.", "warnings": ["Nothing tests how far the two crystals would react in time, or whether this interface could be grown. Other faces, endings or oxygen contents can give very different values."], "caution": "Some of these results are doubtful; see the notes after them.", "substrate": {"formula": "C", "space_group": "Fd-3m", "lattice_lengths_A": [3.559, 3.559, 3.559], "face": "(100)", "cells_in_the_ending": 1, "outer_planes_before_relaxing": "C, C at 0.9 Å, C at 1.8 Å, C at 2.7 Å", "hse06_gap_eV": 5.3, "r2scan_rvv10_gap_without_spin_orbit_coupling_eV": 4.34, "spin_orbit_coupling_included": false, "bare_ionisation_energy_eV": 6.67, "bare_electron_affinity_eV": 1.37}, "film": {"formula": "NbP", "space_group": "I4_1md", "lattice_lengths_A": [3.334, 3.334, 11.399], "face": "(103)", "cells_in_the_ending": 1, "outer_planes_before_relaxing": "P, NbP at 0.6 Å, Nb at 1.3 Å, P at 2.5 Å", "on_the_relaxed_bare_face": "each element's outermost atom lies at a depth of 0.0 Å for P and 0.7 Å for Nb", "note": "The lattice lengths are the unstrained crystal's, and the bare levels the strained film's.", "bare_work_function_eV": 5.0}, "fit": "3 cells of NbP(103) on 12 of C(100), with [33-1] along [01-5], in 76.0 Å² and 276 atoms; the film is strained by +0.6% and −0.4% in the plane and +0.0% along its normal", "values": {"electron_barrier_eV": 4.3, "hole_barrier_eV": 1.01, "work_of_separation_J_per_m2": 2.8, "shortest_distance_across_A": 1.84, "interface_dipole_eV": -0.66}, "standard_errors": {}, "definitions": {"electron_barrier_eV": "The substrate's conduction edge less the Fermi level.", "hole_barrier_eV": "The Fermi level less the substrate's valence edge.", "work_of_separation_J_per_m2": "The energy to part the interface into two relaxed slabs, with the film still strained.", "shortest_distance_across_A": "The shortest distance between an atom of the substrate and one of the film.", "interface_dipole_eV": "How far joining raises the film's levels against the substrate's, from where a common vacuum level puts them."}, "search": ["the learned potential PET-MAD, with D3's dispersion, relaxed 32 placings, and has a work of separation of 2.35 J/m² for this one", "C ends, before relaxing and in one cell of its face, in C, C at 0.9 Å, C at 1.8 Å, C at 2.7 Å", "NbP ends, before relaxing and in one cell of its face, in P, NbP at 0.6 Å, Nb at 1.3 Å, P at 2.5 Å", "the far face of C, away from the interface, is capped with hydrogen, which the count of atoms includes"], "other_endings": [], "bonding": "shortest distance across 1.84 Å (P–C, the film's atom first); contacts within 1.17 times their covalent radii and 0.7 Å of both atoms' shortest: P–C 7.9 per nm² at 1.84–1.94 Å, Nb–C 6.6 per nm² at 2.21–2.68 Å", "structure": {"cell_A": [[5.033, 7.549, 0.0], [-5.033, 7.549, 0.0], [0.0, 0.0, 40.32]], "symbols": "C C C C C C C C C C C C C C C C H H C C C C C C C C C C C C C C C C H H C C C C C C C C C C C C C C C C H H C C C C C C C C C C C C C C C C H H C C C C C C C C C C C C C C C C H H C C C C C C C C C C C C C C C C H H C C C C C C C C C C C C C C C C H H C C C C C C C C C C C C C C C C H H C C C C C C C C C C C C C C C C H H C C C C C C C C C C C C C C C C H H C C C C C C C C C C C C C C C C H H C C C C C C C C C C C C C C C C H H Nb Nb P P Nb Nb P P Nb Nb P P Nb Nb P P Nb Nb P P Nb Nb P P Nb Nb P P Nb Nb P P Nb Nb P P Nb Nb P P Nb Nb P P Nb Nb P P Nb Nb P P Nb Nb P P Nb Nb P P", "substrate_atoms": 216, "positions_from_the_learned_potential_A": [[-2.37, 6.29, 7.85], [-2.52, 5.03, 8.69], [-1.26, 5.03, 9.59], [-1.26, 6.29, 10.47], [-2.52, 6.29, 11.36], [-2.52, 5.03, 12.24], [-1.26, 5.03, 13.13], [-1.26, 6.29, 14.02], [-2.52, 6.29, 14.91], [-2.52, 5.03, 15.8], [-1.26, 5.03, 16.69], [-1.25, 6.29, 17.59], [-2.52, 6.29, 18.44], [-2.53, 5.04, 19.31], [-1.37, 5.05, 20.32], [-1.76, 6.34, 21.13], [-2.76, 6.29, 6.84], [-1.36, 6.29, 7.6], [-2.37, 8.81, 7.85], [-2.52, 7.55, 8.69], [-1.26, 7.55, 9.59], [-1.26, 8.81, 10.47], [-2.52, 8.81, 11.36], [-2.52, 7.55, 12.24], [-1.26, 7.55, 13.13], [-1.26, 8.81, 14.02], [-2.52, 8.81, 14.91], [-2.52, 7.55, 15.8], [-1.26, 7.55, 16.69], [-1.25, 8.8, 17.57], [-2.51, 8.81, 18.41], [-2.52, 7.55, 19.27], [-1.37, 7.57, 20.27], [-1.7, 8.83, 21.06], [-2.76, 8.81, 6.84], [-1.36, 8.8, 7.6], [-2.37, 11.32, 7.85], [-2.52, 10.07, 8.69], [-1.26, 10.07, 9.59], [-1.26, 11.32, 10.47], [-2.52, 11.32, 11.36], [-2.52, 10.07, 12.24], [-1.26, 10.07, 13.13], [-1.26, 11.32, 14.02], [2.52, 3.77, 14.91], [-2.52, 10.07, 15.8], [-1.26, 10.07, 16.69], [-1.25, 11.32, 17.57], [2.52, 3.78, 18.41], [-2.51, 10.07, 19.25], [-1.33, 10.06, 20.23], [-1.67, 11.34, 20.99], [2.27, 3.78, 6.84], [-1.36, 11.32, 7.6], [0.15, 1.26, 7.85], [5.03, 7.55, 8.69], [-3.78, 7.55, 9.59], [-3.77, 8.81, 10.47], [-0.0, 1.26, 11.36], [0.0, 0.0, 12.24], [-3.77, 7.55, 13.13], [-3.77, 8.81, 14.02], [0.0, 1.26, 14.91], [0.0, 0.0, 15.8], [-3.77, 7.55, 16.69], [-3.79, 8.8, 17.58], [-0.0, 1.26, 18.52], [0.0, 0.01, 19.44], [-3.69, 7.57, 20.25], [-3.38, 8.81, 21.08], [-0.25, 1.26, 6.84], [-3.88, 8.8, 7.6], [0.15, 3.78, 7.85], [-0.01, 2.52, 8.69], [1.26, 2.52, 9.59], [1.26, 3.77, 10.47], [-0.0, 3.77, 11.36], [0.0, 2.52, 12.24], [1.26, 2.52, 13.13], [1.26, 3.77, 14.02], [-0.0, 3.77, 14.91], [0.0, 2.52, 15.8], [1.26, 2.52, 16.69], [1.25, 3.78, 17.58], [0.0, 3.78, 18.53], [-0.0, 2.52, 19.44], [1.35, 2.51, 20.24], [1.79, 3.76, 21.02], [-0.25, 3.78, 6.84], [1.15, 3.77, 7.6], [0.15, 6.29, 7.85], [-0.01, 5.03, 8.69], [1.26, 5.03, 9.59], [1.26, 6.29, 10.47], [-0.0, 6.29, 11.36], [0.0, 5.03, 12.24], [1.26, 5.03, 13.13], [1.26, 6.29, 14.02], [0.0, 6.29, 14.91], [0.0, 5.03, 15.8], [1.26, 5.03, 16.69], [1.24, 6.29, 17.59], [-0.0, 6.29, 18.54], [-0.0, 5.03, 19.49], [1.37, 5.04, 20.29], [1.77, 6.32, 21.05], [-0.25, 6.29, 6.84], [1.15, 6.29, 7.6], [0.15, 8.81, 7.85], [-0.01, 7.55, 8.69], [1.26, 7.55, 9.59], [1.26, 8.81, 10.47], [-0.0, 8.81, 11.36], [-0.0, 7.55, 12.24], [1.26, 7.55, 13.13], [1.26, 8.81, 14.02], [0.0, 8.81, 14.91], [-0.0, 7.55, 15.8], [1.26, 7.55, 16.69], [1.26, 8.8, 17.58], [-0.0, 8.8, 18.51], [-0.0, 7.55, 19.46], [1.36, 7.56, 20.27], [1.72, 8.82, 21.06], [-0.25, 8.81, 6.84], [1.15, 8.8, 7.6], [0.15, 11.32, 7.85], [-0.01, 10.07, 8.69], [1.26, 10.07, 9.59], [1.26, 11.32, 10.47], [-0.0, 11.32, 11.36], [0.0, 10.07, 12.24], [1.26, 10.07, 13.13], [1.26, 11.32, 14.02], [0.0, 11.32, 14.91], [0.0, 10.07, 15.8], [1.26, 10.07, 16.69], [1.25, 11.33, 17.58], [-0.0, 11.32, 18.5], [0.0, 10.05, 19.42], [1.34, 10.05, 20.21], [1.6, 11.3, 21.02], [-0.25, 11.33, 6.84], [1.15, 11.32, 7.6], [0.15, 13.84, 7.85], [-0.01, 12.58, 8.69], [1.26, 12.58, 9.59], [-3.77, 6.29, 10.47], [-0.0, 13.84, 11.36], [0.0, 12.58, 12.24], [1.26, 12.58, 13.13], [-3.77, 6.29, 14.02], [-0.0, 13.84, 14.91], [0.0, 12.58, 15.8], [1.26, 12.58, 16.69], [-3.78, 6.29, 17.58], [0.0, 13.85, 18.51], [-0.01, 12.59, 19.41], [1.3, 12.59, 20.26], [-3.42, 6.32, 21.08], [-0.25, 13.84, 6.84], [-3.88, 6.29, 7.6], [2.66, 6.29, 7.85], [2.51, 5.03, 8.69], [-1.26, 12.58, 9.59], [3.78, 6.29, 10.47], [2.52, 6.29, 11.36], [2.52, 5.03, 12.24], [-1.26, 12.58, 13.13], [3.77, 6.29, 14.02], [2.52, 6.29, 14.91], [2.52, 5.03, 15.8], [-1.26, 12.58, 16.69], [3.78, 6.29, 17.58], [2.52, 6.29, 18.42], [2.52, 5.04, 19.26], [-1.32, 12.59, 20.23], [3.34, 6.27, 21.02], [2.27, 6.29, 6.84], [3.67, 6.29, 7.6], [2.66, 8.81, 7.85], [2.51, 7.55, 8.69], [3.77, 7.55, 9.59], [3.78, 8.81, 10.47], [2.52, 8.81, 11.36], [2.52, 7.55, 12.24], [3.77, 7.55, 13.13], [3.77, 8.81, 14.02], [2.52, 8.81, 14.91], [2.52, 7.55, 15.8], [3.77, 7.55, 16.69], [3.79, 8.82, 17.57], [2.52, 8.81, 18.42], [2.52, 7.55, 19.27], [3.71, 7.55, 20.29], [3.34, 8.81, 21.09], [2.27, 8.81, 6.84], [3.67, 8.8, 7.6], [-2.37, 3.78, 7.85], [2.51, 10.07, 8.69], [-1.26, 2.52, 9.59], [-1.26, 3.77, 10.47], [2.52, 11.32, 11.36], [2.52, 10.07, 12.24], [-1.26, 2.52, 13.13], [-1.26, 3.77, 14.02], [-2.52, 3.77, 14.91], [2.52, 10.07, 15.8], [-1.26, 2.52, 16.69], [-1.25, 3.78, 17.59], [-2.52, 3.78, 18.42], [2.52, 10.07, 19.25], [-1.35, 2.51, 20.25], [-1.73, 3.76, 21.07], [2.27, 11.33, 6.84], [-1.36, 3.77, 7.6], [-1.21, 3.77, 33.4], [3.83, 8.0, 32.99], [-2.88, 5.63, 33.48], [2.15, 9.72, 32.62], [-1.21, 5.83, 31.4], [-1.21, 2.63, 30.69], [3.82, 7.62, 30.63], [-2.89, 4.45, 30.05], [2.15, 8.03, 28.79], [-1.21, 4.81, 28.17], [-1.21, 2.28, 28.16], [3.83, 6.62, 27.51], [2.13, 10.22, 26.29], [2.13, 7.0, 25.62], [-1.21, 4.47, 25.77], [3.85, 8.74, 25.09], [-2.85, 4.88, 24.02], [2.23, 9.06, 23.23], [1.9, 6.59, 22.88], [-1.21, 3.45, 22.79], [2.15, 3.77, 33.4], [-2.88, 8.0, 32.99], [0.47, 5.63, 33.48], [0.47, 2.17, 32.62], [2.15, 5.83, 31.4], [-2.88, 10.18, 30.69], [-2.89, 7.62, 30.63], [0.47, 4.45, 30.05], [-4.56, 8.03, 28.79], [2.15, 4.81, 28.17], [-2.89, 9.83, 28.16], [-2.9, 6.62, 27.52], [0.49, 2.67, 26.28], [-4.54, 6.99, 25.62], [2.24, 4.5, 25.65], [-2.89, 8.78, 24.99], [0.41, 4.92, 24.0], [0.41, 1.49, 23.13], [-4.28, 6.55, 22.8], [1.89, 3.42, 22.8], [0.47, 11.32, 33.4], [0.47, 8.0, 32.99], [-1.2, 13.18, 33.48], [-1.21, 9.72, 32.62], [0.47, 13.38, 31.4], [0.47, 10.18, 30.69], [0.47, 7.62, 30.63], [-1.21, 12.0, 30.05], [-1.21, 8.03, 28.79], [0.47, 12.36, 28.17], [0.47, 9.83, 28.16], [0.47, 6.62, 27.52], [-1.21, 10.22, 26.29], [-1.23, 7.01, 25.67], [0.37, 12.03, 25.64], [0.44, 8.78, 25.01], [-1.18, 12.45, 23.49], [-1.22, 9.2, 23.15], [-1.19, 6.6, 22.95], [0.74, 10.98, 22.66]], "relaxed_positions_A": [[-2.37, 6.29, 7.85], [-2.52, 5.03, 8.69], [-1.26, 5.03, 9.59], [-1.26, 6.29, 10.47], [-2.52, 6.29, 11.36], [-2.52, 5.03, 12.24], [-1.26, 5.03, 13.13], [-1.26, 6.29, 14.02], [-2.52, 6.29, 14.91], [-2.52, 5.03, 15.8], [-1.26, 5.03, 16.69], [-1.25, 6.29, 17.59], [-2.52, 6.29, 18.43], [-2.52, 5.03, 19.29], [-1.36, 5.03, 20.3], [-1.72, 6.29, 21.12], [-2.76, 6.29, 6.84], [-1.36, 6.29, 7.6], [-2.37, 8.81, 7.85], [-2.52, 7.55, 8.69], [-1.26, 7.55, 9.59], [-1.26, 8.81, 10.47], [-2.52, 8.81, 11.36], [-2.52, 7.55, 12.24], [-1.26, 7.55, 13.13], [-1.26, 8.81, 14.02], [-2.52, 8.81, 14.91], [-2.52, 7.55, 15.8], [-1.26, 7.55, 16.69], [-1.25, 8.8, 17.58], [-2.51, 8.81, 18.43], [-2.52, 7.55, 19.29], [-1.36, 7.56, 20.29], [-1.67, 8.82, 21.1], [-2.76, 8.81, 6.84], [-1.36, 8.8, 7.6], [-2.37, 11.32, 7.85], [-2.52, 10.07, 8.69], [-1.26, 10.07, 9.59], [-1.26, 11.32, 10.47], [-2.52, 11.32, 11.36], [-2.52, 10.07, 12.24], [-1.26, 10.07, 13.13], [-1.26, 11.32, 14.02], [2.52, 3.77, 14.91], [-2.52, 10.07, 15.8], [-1.26, 10.07, 16.69], [-1.25, 11.32, 17.58], [2.52, 3.77, 18.42], [-2.5, 10.07, 19.27], [-1.32, 10.08, 20.27], [-1.63, 11.38, 21.04], [2.27, 3.78, 6.84], [-1.36, 11.32, 7.6], [0.15, 1.26, 7.85], [5.03, 7.55, 8.69], [-3.78, 7.55, 9.59], [-3.77, 8.81, 10.47], [-0.0, 1.26, 11.36], [0.0, 0.0, 12.24], [-3.77, 7.55, 13.13], [-3.77, 8.81, 14.02], [0.0, 1.26, 14.91], [0.0, 0.0, 15.8], [-3.77, 7.55, 16.69], [-3.78, 8.81, 17.59], [0.0, 1.26, 18.52], [0.01, 0.0, 19.46], [-3.69, 7.56, 20.27], [-3.37, 8.81, 21.11], [-0.25, 1.26, 6.84], [-3.88, 8.8, 7.6], [0.15, 3.78, 7.85], [-0.01, 2.52, 8.69], [1.26, 2.52, 9.59], [1.26, 3.77, 10.47], [-0.0, 3.77, 11.36], [0.0, 2.52, 12.24], [1.26, 2.52, 13.13], [1.26, 3.77, 14.02], [0.0, 3.77, 14.91], [0.0, 2.52, 15.8], [1.26, 2.52, 16.69], [1.25, 3.78, 17.58], [0.0, 3.77, 18.53], [0.0, 2.52, 19.45], [1.36, 2.51, 20.26], [1.77, 3.75, 21.05], [-0.25, 3.78, 6.84], [1.15, 3.77, 7.6], [0.15, 6.29, 7.85], [-0.01, 5.03, 8.69], [1.26, 5.03, 9.59], [1.26, 6.29, 10.47], [-0.0, 6.29, 11.36], [0.0, 5.03, 12.24], [1.26, 5.03, 13.13], [1.26, 6.29, 14.02], [0.0, 6.29, 14.91], [0.0, 5.03, 15.8], [1.26, 5.03, 16.69], [1.25, 6.29, 17.58], [-0.0, 6.29, 18.54], [-0.0, 5.03, 19.48], [1.34, 5.02, 20.3], [1.74, 6.3, 21.04], [-0.25, 6.29, 6.84], [1.15, 6.29, 7.6], [0.15, 8.81, 7.85], [-0.01, 7.55, 8.69], [1.26, 7.55, 9.59], [1.26, 8.81, 10.47], [-0.0, 8.81, 11.36], [0.0, 7.55, 12.24], [1.26, 7.55, 13.13], [1.26, 8.81, 14.02], [0.0, 8.81, 14.91], [0.0, 7.55, 15.8], [1.26, 7.55, 16.69], [1.25, 8.8, 17.58], [-0.0, 8.8, 18.52], [-0.01, 7.55, 19.47], [1.35, 7.56, 20.28], [1.72, 8.82, 21.07], [-0.25, 8.81, 6.84], [1.15, 8.8, 7.6], [0.15, 11.32, 7.85], [-0.01, 10.07, 8.69], [1.26, 10.07, 9.59], [1.26, 11.32, 10.47], [-0.0, 11.32, 11.36], [0.0, 10.07, 12.24], [1.26, 10.07, 13.13], [1.26, 11.32, 14.02], [0.0, 11.32, 14.91], [0.0, 10.07, 15.8], [1.26, 10.07, 16.69], [1.25, 11.33, 17.58], [-0.0, 11.32, 18.51], [0.0, 10.06, 19.43], [1.35, 10.04, 20.22], [1.61, 11.29, 21.03], [-0.25, 11.33, 6.84], [1.15, 11.32, 7.6], [0.15, 13.84, 7.85], [-0.01, 12.58, 8.69], [1.26, 12.58, 9.59], [-3.77, 6.29, 10.47], [-0.0, 13.84, 11.36], [0.0, 12.58, 12.24], [1.26, 12.58, 13.13], [-3.77, 6.29, 14.02], [0.0, 13.84, 14.91], [0.0, 12.58, 15.8], [1.26, 12.58, 16.69], [-3.78, 6.29, 17.58], [0.0, 13.85, 18.52], [-0.01, 12.59, 19.43], [1.31, 12.58, 20.26], [-3.39, 6.29, 21.09], [-0.25, 13.84, 6.84], [-3.88, 6.29, 7.6], [2.66, 6.29, 7.85], [2.51, 5.03, 8.69], [-1.26, 12.58, 9.59], [3.78, 6.29, 10.47], [2.52, 6.29, 11.36], [2.52, 5.03, 12.24], [-1.26, 12.58, 13.13], [3.77, 6.29, 14.02], [2.52, 6.29, 14.91], [2.52, 5.03, 15.8], [-1.26, 12.58, 16.69], [3.78, 6.29, 17.58], [2.51, 6.3, 18.42], [2.51, 5.04, 19.26], [-1.34, 12.6, 20.22], [3.31, 6.29, 21.0], [2.27, 6.29, 6.84], [3.67, 6.29, 7.6], [2.66, 8.81, 7.85], [2.51, 7.55, 8.69], [3.77, 7.55, 9.59], [3.78, 8.81, 10.47], [2.52, 8.81, 11.36], [2.52, 7.55, 12.24], [3.77, 7.55, 13.13], [3.77, 8.81, 14.02], [2.52, 8.81, 14.91], [2.52, 7.55, 15.8], [3.77, 7.55, 16.69], [3.79, 8.81, 17.58], [2.52, 8.8, 18.42], [2.52, 7.55, 19.27], [3.71, 7.56, 20.3], [3.35, 8.81, 21.08], [2.27, 8.81, 6.84], [3.67, 8.8, 7.6], [-2.37, 3.78, 7.85], [2.51, 10.07, 8.69], [-1.26, 2.52, 9.59], [-1.26, 3.77, 10.47], [2.52, 11.32, 11.36], [2.52, 10.07, 12.24], [-1.26, 2.52, 13.13], [-1.26, 3.77, 14.02], [-2.52, 3.77, 14.91], [2.52, 10.07, 15.8], [-1.26, 2.52, 16.69], [-1.25, 3.78, 17.58], [-2.52, 3.78, 18.42], [2.52, 10.06, 19.25], [-1.35, 2.5, 20.24], [-1.72, 3.75, 21.07], [2.27, 11.33, 6.84], [-1.36, 3.77, 7.6], [-1.1, 3.73, 33.4], [3.93, 7.97, 32.99], [-2.78, 5.6, 33.48], [2.25, 9.69, 32.62], [-1.1, 5.8, 31.39], [-1.1, 2.6, 30.69], [3.93, 7.59, 30.63], [-2.78, 4.42, 30.04], [2.25, 8.0, 28.79], [-1.1, 4.78, 28.16], [-1.11, 2.25, 28.16], [3.93, 6.58, 27.52], [2.24, 10.19, 26.31], [2.24, 6.96, 25.64], [-1.11, 4.45, 25.71], [3.94, 8.69, 25.11], [-2.77, 4.84, 23.9], [2.32, 9.03, 23.25], [2.21, 6.56, 22.83], [-1.14, 3.37, 22.77], [2.25, 3.73, 33.4], [-2.78, 7.97, 32.99], [0.58, 5.6, 33.48], [0.57, 2.14, 32.62], [2.25, 5.8, 31.39], [-2.78, 10.15, 30.69], [-2.78, 7.59, 30.63], [0.57, 4.42, 30.04], [-4.46, 8.0, 28.79], [2.25, 4.78, 28.16], [-2.78, 9.8, 28.16], [-2.79, 6.59, 27.52], [0.58, 2.65, 26.29], [-4.44, 6.95, 25.63], [2.31, 4.45, 25.61], [-2.8, 8.74, 25.03], [0.53, 4.86, 23.84], [0.47, 1.44, 23.18], [-4.31, 6.52, 22.79], [2.04, 3.29, 22.81], [0.57, 11.28, 33.4], [0.57, 7.97, 32.99], [-1.1, 13.15, 33.48], [-1.1, 9.69, 32.62], [0.57, 13.35, 31.39], [0.57, 10.15, 30.69], [0.57, 7.59, 30.63], [-1.11, 11.97, 30.04], [-1.11, 8.0, 28.79], [0.57, 12.33, 28.16], [0.57, 9.8, 28.16], [0.58, 6.58, 27.53], [-1.11, 10.19, 26.29], [-1.12, 6.96, 25.67], [0.53, 11.98, 25.63], [0.55, 8.71, 25.05], [-1.08, 12.26, 23.51], [-1.12, 9.04, 23.23], [-1.08, 6.57, 22.89], [0.77, 10.85, 22.67]], "largest_force_eV_per_A": 0.176}, "notes_on_the_results": {"warnings": ["Alone, the slab of C has states deep in its gap, as a face that isn't fully reconstructed does. Its bare levels, the dipole and the work may therefore be far from a real surface's, and so may the line-up where the crystals hardly bond."]}, "run_times": ["structure search with the learned potential PET-MAD and D3 (276 atoms): 1,259 s on 16 vCPUs (AMD EPYC).", "r²SCAN+rVV10 potentials and edges of a bulk crystal in our DFT code (2 atoms): 7 s on 16 vCPUs (AMD EPYC).", "HSE06 band edges of a bulk crystal in our DFT code (2 atoms): 4 s on 16 vCPUs (AMD EPYC).", "r²SCAN+rVV10 relaxation of a slab in our DFT code, 3 runs (60 to 276 atoms): 59 to 1,738 s each on 16 vCPUs (AMD EPYC, Intel Xeon).", "r²SCAN+rVV10 single point of a slab in our DFT code, 3 runs (60 to 276 atoms): 19 to 338 s each on 16 vCPUs (AMD EPYC, Intel Xeon)."]}